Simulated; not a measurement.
{"series": "A film of polar (Pca2₁) Hf₀.₅Zr₀.₅O₂ (001), 8 cation planes thick, at the polar bulk's lattice, between Ir(110) electrodes, polarised upwards, with one O vacancy", "what_changes": "the defect's depth, from the bottom", "about": "These values are gathered from the members' own records, and the series may have further members that aren't given here. A pair of members is compared in the methods that have both. The methods disagree on it if two put it in opposite orders, each by more than any stated margin, and it's otherwise too close to tell if one is within that margin. Signs are counted likewise. A percentage is null where the mean size is within the margin. Agreement between methods doesn't show that they're right.", "quantities": [{"quantity": "the energy to make the defect, in eV, against half of O₂", "methods_and_checks": ["Each is a shorted, periodic stack at 0 K, relaxed in r²SCAN+rVV10 in VASP from one domain, with interfaces that the learned potential PET-MAD proposed. The other methods are single points on that structure. The electrodes are strained onto the film, by amounts and in cells that can differ between members. An alloy is one ordered arrangement. A stack with an electrode of pure Fe, Co or Ni has collinear spin, and any other has no spin, even if it's magnetic. A defect can trade electrons with the electrodes, and a charged one is then a sheet of charge, which can cost more than a dilute one would. These energies have no measured values to be checked against. Faces of nearly the same energy can have very different barriers, and the search can miss a lower one. Between HfO₂, Hf₀.₅Zr₀.₅O₂ and ZrO₂ on one electrode, beyond the usual shift between those films, 30% of the barriers differed by over 0.25 eV (14% of their mean), and the worst by 2.5 eV, which can reverse the change on switching. So such a difference may come from the face that was found, and not from the film or electrode."], "members": [{"member": "in the outermost layer at the bottom face", "note": "There is one in 79 Å², and the emptied site is -1.5 Å above the bottom cation plane.", "r²SCAN+rVV10": 3.41, "PBEsol": 3.16, "LDA": 3.61, "RPBE": 2.61}, {"member": "in the outermost layer at the top face", "note": "There is one in 79 Å², and the emptied site is 18.0 Å above the bottom cation plane. It has doubts on a distorted electrode and a change in the film itself.", "r²SCAN+rVV10": 3.74, "PBEsol": 3.44, "LDA": 3.86, "RPBE": 2.91}], "agreement": {"margin": 0.05, "all methods": {"on_each_member's_sign": {"agree": 2, "disagree": 0}, "on_each_pair's_order": {"agree": 1, "disagree": 0}}, "PBEsol against r²SCAN+rVV10": {"on_each_member's_sign": {"agree": 2, "disagree": 0}, "on_each_pair's_order": {"agree": 1, "disagree": 0}, "mean_difference": -0.275, "mean_absolute_difference_as_percent_of_the_mean_size": 7.7, "mean_absolute_difference_in_changes_between_members_as_percent_of_their_mean_size": 15.2}, "LDA against r²SCAN+rVV10": {"on_each_member's_sign": {"agree": 2, "disagree": 0}, "on_each_pair's_order": {"agree": 1, "disagree": 0}, "mean_difference": 0.16, "mean_absolute_difference_as_percent_of_the_mean_size": 4.5, "mean_absolute_difference_in_changes_between_members_as_percent_of_their_mean_size": 24.2}, "RPBE against r²SCAN+rVV10": {"on_each_member's_sign": {"agree": 2, "disagree": 0}, "on_each_pair's_order": {"agree": 1, "disagree": 0}, "mean_difference": -0.815, "mean_absolute_difference_as_percent_of_the_mean_size": 22.8, "mean_absolute_difference_in_changes_between_members_as_percent_of_their_mean_size": 9.1}}}]}